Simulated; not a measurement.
{"property": "nucleation of a metal on a surface: a small cluster, flat against heaped", "metal": "Bi", "atoms": 4, "substrate": "W(110)", "series": ["Bi clusters on W(110), by the number of atoms", "Clusters of 4 atoms on W(110), by the metal", "Clusters of 4 Bi atoms, by the substrate"], "slab": "The slab was cut from the bulk crystal, and its lowest 48 atoms are held. Its cell has 96 atoms.", "method": "Plane-wave PAW DFT, with a dipole correction, a 3×3 k-mesh and 0.15 eV of Gaussian smearing, from which the energies are extrapolated to none. r²SCAN+rVV10 (cutoff 450 eV) chose the structures. RPBE (420 eV) and PBEsol (420 eV) relaxed those again wherever they give a value, with no wider search. Each of these has its own lattice constant. In the DFT code each final energy had a search for lower electronic states with collinear spins, which doesn't try every magnetic order. There is no spin–orbit, zero-point or thermal term, and no vibrations were calculated. The free atom is in each method's lowest state, which needn't be the real atom's.", "search": "The learned potentials PET-MAD-S v1.6.0 and PET-OMat-S v1.0.0 (with D3) relaxed 200 random, grown and altered starts, and any that split or came within 4.3 Å of its periodic image was dropped. r²SCAN+rVV10 at 450 eV on a 2×2 k-mesh shifted off Γ began to relax 12 of their low structures, and went on with 5, of which 2 had the full settings. A potential also chose some of the relaxations' steps, but every structure here ends on DFT's own forces (at most 0.06 eV/Å, or 0.08 in the other relaxed methods).", "definitions": "A cluster is heaped if an atom sits on top of others, or stands over 1.2 Å above one and clearly further from the slab, so an upright one counts. Any other is called flat, and can be tilted, puckered or even three-dimensional. Either may be a saddle. One under which a bond of the slab has parted counts apart, as reacted. Reactions, alloying and defects weren't searched for. But for their difference, the energies are of the lower of flat and heaped, and a positive binding is a gain.", "known_errors": "This method missed our own marks against measurements. In r²SCAN+rVV10, dimers' binding on metals had a median error of 47% (0.09 eV; always guessing the measured median gives 34%), too strong in 6 of 14, with the right sign in 10 of 11 changes over 0.1 eV. Lone atoms' binding, nearly all on metals, had a median error of 26% (0.53 eV; always guessing the measured median gives 15%), too strong in 21 of 26, with the right sign in 48 of 62 changes over 0.1 eV. Whether the flat cluster of six is the lower gave the observed wetting in 50 of 59 pairs, and wrongly said 'wets' in 9 and 'does not wet' in 0, while guessing that metals alone are wetted gets 50. No nitride, silica or passivated face was among these. A search of twice the effort from another seed, on 25 random pairs of this sort, ended over 0.1 eV lower for 8 of 129 structures and as much higher for 1 (by at most 1.2 eV, or 11% of that one's binding against free atoms). It found 6 forms that the first hadn't, and missed 3. With a denser mesh (and a metal one layer thicker) or a wider sheet, the binding per atom of 12 clusters of four against free atoms moved by at most 0.09 eV (2%). Heaped less flat moved by at most 0.11 eV (10% of its mean size), but for one case whose new search missed the lowest heap, by 2.0 eV.", "doubts": ["Some of these results are doubtful; see the notes after them."], "energies_eV": {"binding per atom, against lone adatoms": {"r²SCAN+rVV10": -0.11, "RPBE": -0.12, "PBEsol": -0.09}, "binding of the last atom, against a lone adatom": {"r²SCAN+rVV10": -0.16, "RPBE": -0.19, "PBEsol": -0.14}, "binding per atom, against free atoms": {"r²SCAN+rVV10": 4.33, "RPBE": 3.65, "PBEsol": 4.56}, "binding against two clusters, of 2 and 2 atoms": {"r²SCAN+rVV10": -0.2, "RPBE": -0.23, "PBEsol": -0.18}}, "agreement_on_the_sign": {"binding per atom, against lone adatoms": "all 3 methods agree"}, "forms_not_found": {"heaped": "Of the heaped structures that r²SCAN+rVV10 followed, 3 became flat."}, "structures_in_r²SCAN+rVV10": {"surface_cell_ang": [[10.95, -7.74], [7.3, 10.33]], "flat": {"shape": "planar", "raised_atoms": 0, "distances_between_neighbours_ang": [3.24, 3.24, 3.29], "each_atom's_nearest_in_the_slab_ang": ["W 2.78, W 2.94, W 3.07", "W 2.78, W 2.94, W 3.07", "W 2.76, W 3.06", "W 2.76, W 3.06"], "heights_over_the_clean_slab's_highest_atom_but_H_ang": [2.35, 2.35, 2.43, 2.43], "largest_move_of_a_slab_atom_but_H_ang": 0.13, "bader_charge_e": -0.48, "atoms'_Hirshfeld_moments_muB": [0.0, 0.0, 0.0, 0.0], "moment_of_the_cell_muB": 0.0, "work_function_eV": 4.41, "binding_within_the_cluster_lifted_off_and_frozen_eV": 4.15, "binding_of_that_frozen_cluster_to_the_slab_eV": 13.16, "distance_to_its_periodic_image_ang": 6.5, "atoms_from_its_middle_ang": ["Bi 3.51 -1.27 -0.04", "Bi -3.51 1.27 -0.04", "Bi -0.29 1.62 0.04", "Bi 0.29 -1.62 0.04"], "nearest_slab_atoms_ang": ["W -0.51 -2.64 -2.40", "W 0.51 2.64 -2.40", "W 4.14 0.08 -2.39", "W -4.14 -0.08 -2.39", "W 2.25 -2.64 -2.32", "W -2.25 2.64 -2.32", "W 1.40 0.04 -2.28", "W -1.40 -0.04 -2.28", "W 5.03 -2.60 -2.35", "W -5.03 2.60 -2.35"]}}, "lone_adatom": {"binding_against_the_free_atom_eV": {"r²SCAN+rVV10": 4.44, "RPBE": 3.77, "PBEsol": 4.64}, "in_r²SCAN+rVV10": {"each_atom's_nearest_in_the_slab_ang": ["W 2.81, W 2.81, W 3.14, W 3.16"], "heights_over_the_clean_slab's_highest_atom_but_H_ang": [2.28], "largest_move_of_a_slab_atom_but_H_ang": 0.09, "bader_charge_e": -0.2, "atoms'_Hirshfeld_moments_muB": [0.0], "moment_of_the_cell_muB": 0.0, "work_function_eV": 4.85}}, "free_atom's_unpaired_electrons": {"r²SCAN+rVV10": 3.0, "RPBE": 3.0, "PBEsol": 3.0}, "clean_slab_in_r²SCAN+rVV10": {"work_function_eV": 4.98}, "other_runs": "Those of the lone adatom, the clean slab and the other references are in this pair's record of two atoms, and each smaller cluster's in its own.", "notes_on_the_results": {"doubts": ["With 4 Bi a learned potential gave a lower structure that came too near its periodic image, such as an endless chain, so a larger cell may hold a lower and longer shape."]}, "run_times": ["search for a cluster's structures on the learned potential PET-MAD-S v1.6.0 (100 atoms): 427 s on 8 vCPUs (Intel Xeon).", "search for a cluster's structures on the learned potential PET-OMat-S v1.0.0 (100 atoms): 283 s on 8 vCPUs (Intel Xeon).", "r²SCAN+rVV10 points of a first look at a cluster (first steps chosen on PET-MAD-S v1.6.0, corrected to them), in the DFT code, 6 runs (100 atoms): 184 to 403 s each on 8 vCPUs (AMD EPYC, AMD EPYC 9755, Intel Xeon).", "r²SCAN+rVV10 points of a first look at a cluster (first steps chosen on PET-OMat-S v1.0.0, corrected to them), in the DFT code, 6 runs (100 atoms): 198 to 554 s each on 8 vCPUs (AMD EPYC, Intel Xeon).", "r²SCAN+rVV10 points that relax a cluster (first steps chosen on PET-MAD-S v1.6.0, corrected to them), in the DFT code, 2 runs (100 atoms): 1,087 to 1,721 s each on 8 vCPUs (AMD EPYC 9755).", "r²SCAN+rVV10 points that relax a cluster (first steps chosen on PET-OMat-S v1.0.0, corrected to them), in the DFT code (100 atoms): 1,941 s on 8 vCPUs (AMD EPYC 9755).", "r²SCAN+rVV10 points that relax a cluster, with the search for lower states (first steps chosen on PET-OMat-S v1.0.0, corrected to them), in the DFT code (100 atoms): 1,337 s on 32 vCPUs (AMD EPYC 9755).", "r²SCAN+rVV10 points that relax a cluster, with the search for lower states (first steps chosen on PET-MAD-S v1.6.0, corrected to them), in the DFT code (100 atoms): 1,135 s on 32 vCPUs (AMD EPYC 9755).", "RPBE points that relax a cluster, with the search for lower states (first steps chosen on PET-OMat-S v1.0.0, corrected to them), in the DFT code (100 atoms): 472 s on 32 vCPUs (AMD EPYC 9755).", "PBEsol points that relax a cluster, with the search for lower states (first steps chosen on PET-OMat-S v1.0.0, corrected to them), in the DFT code (100 atoms): 302 s on 32 vCPUs (AMD EPYC 9755).", "r²SCAN+rVV10 single points of a cluster lifted off its slab, with the search for lower states, in the DFT code (4 atoms): 109 s on 8 vCPUs (AMD EPYC 9755)."]}